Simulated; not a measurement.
{"material": "R-3m Bi₄Se₃(0001) on Fd-3m La₂Hf₂O₇(110)", "family": "metals on semiconductors and insulators", "design": {"substrate": "La2Hf2O7", "film": "Bi4Se3", "fit": 1}, "method": "One abrupt interface between two stoichiometric slabs in vacuum, at 0 K, with the film strained to the substrate. Indices are on the axes of each space group's standard setting. Each crystal was relaxed beforehand in r²SCAN+rVV10 in VASP. The learned potential PET-MAD ranked its faces and endings, and with D3 chose the arrangement, and but for magnetic metals and some other magnets set the film's thinning and inner displacements and each slab's far face, which DFT holds as they are. r²SCAN+rVV10 in our DFT code (PAW, 480 eV, dipole correction) relaxed up to 6 Å on each side of the interface, and the same atoms of each slab alone, for up to three pairs of endings. The values are those of the pair with the highest work of separation less the cost of its two cuts, which is the potential's less what the bare slabs gain in DFT. Band edges are those of the unstrained bulk crystals in HSE06, plus any spin–orbit shift from r²SCAN in VASP, lined up by the atoms' potentials in each slab's middle, and followed to the interface along any field there.", "check_against_measurements": {"summary": "The barriers were compared with published measurements on 249 pairs, whatever face was measured and with a pair's two barriers related by its measured gap, and were 0.45 eV off for electrons and 0.53 for holes (root mean square), with the largest misses on wide gaps. Their differences between two substrates under one metal beat predicting none, though for electrons only narrowly without the gaps of over 5 eV, but those between two metals on one substrate didn't: they were 0.44 eV off against 0.38, though 70% of those measured at 0.2 eV or more had the right sign. The works were compared with those of 62 pairs, mostly from liquid drops on ceramics or glass and then raised by 28% (the median by which the solid metals' calculated surface energies exceed their liquids' measured surface tensions), and were 0.76 J/m² too high on average, most of all on nitrides, SiC and diamond, and their differences were worse than predicting none (1.04 against 0.54 J/m²). The dipole is unchecked. Where two metals' barriers were calculated to differ by 0.65 eV or more, the measured difference was typically a third of that, so a ranking of metals is the calculation's, and may not hold in real contacts. The 25 electron barriers that were calculated at 0.6 eV or less, with 1.5 eV or more for holes, were 0.5 eV too low on average. About a fifth of the library was added after this comparison: most of its magnets, ordered alloys and semimetals, every crystal of over 24 atoms, and those with Pr, Nd or a noble gas. Eleven electron barriers with those metals, seven of them Cr's, were then 0.77 eV off, or 0.43 without Cr on BN, which was 2.2 eV too low. Three more were stopped unfinished.", "properties": {"electron barrier": {"bar": "missed, with an error in a change of substrate of 0.63 eV, against a bar of 0.40 and 1.31 for predicting no change", "least_change_taken_as_resolved": "0.65 eV"}, "hole barrier": {"bar": "missed, with an error in a change of substrate of 0.80 eV, against a bar of 0.40 and 1.71 for predicting no change", "least_change_taken_as_resolved": "0.8 eV"}}, "failed": {"a barrier's change between two metals on one substrate": "an error of 0.44 eV, against a bar of 0.40 and 0.38 for predicting no change", "work of separation": "an error in a change of 1.04 J/m², against a bar of 0.45 and 0.54 for predicting no change"}}, "known_limit": "Against measurements of liquid metals on crystals with a gap, this method's works of separation did worse than predicting no change. They are those of ideal, clean faces, and can be many times the measured ones, above all on diamond, SiC and nitrides. Our DFT code often warns that a k-mesh, which is shifted off Γ, lacks the crystal's symmetry. For 107 bulk crystals with that warning, the HSE06 gaps were within 0.1 eV of VASP's. Its effect on the slabs is untested.", "warnings": ["Nothing tests how far the two crystals would react in time, or whether this interface could be grown. Other faces, endings or oxygen contents can give very different values."], "caution": "Some of these results are doubtful; see the notes after them.", "substrate": {"formula": "La2Hf2O7", "space_group": "Fd-3m", "lattice_lengths_A": [10.736, 10.736, 10.736], "face": "(110)", "cells_in_the_ending": 1, "outer_planes_before_relaxing": "O₂, LaHf at 0.3 Å, O₂ at 0.7 Å, La₂Hf₂O₆ at 2.2 Å (the cut goes through a plane of O₄, and leaves it partly filled, with O₂)", "on_the_relaxed_bare_face": "each element's outermost atom lies at a depth of 0.0 Å for O, 0.2 Å for La and 0.3 Å for Hf", "hse06_gap_eV": 5.9, "r2scan_rvv10_gap_without_spin_orbit_coupling_eV": 4.76, "spin_orbit_coupling_included": true, "bare_ionisation_energy_eV": 6.66, "bare_electron_affinity_eV": 0.75}, "film": {"formula": "Bi4Se3", "space_group": "R-3m", "lattice_lengths_A": [4.275, 4.275, 40.73], "face": "(0001)", "cells_in_the_ending": 1, "outer_planes_before_relaxing": "Bi, Bi at 1.7 Å", "on_the_relaxed_bare_face": "each element's outermost atom lies at a depth of 0.0 Å for Bi and 4.2 Å for Se", "note": "The lattice lengths are the unstrained crystal's, and the bare levels the strained film's.", "bare_work_function_eV": 4.56}, "fit": "10 cells of Bi₄Se₃(0001) on 2 of La₂Hf₂O₇(110), with [10-10] along [1-10], in 163.0 Å² and 290 atoms; the film is strained by +2.5% and +0.5% in the plane and −2.5% along its normal", "values": {"electron_barrier_eV": 3.56, "hole_barrier_eV": 2.34, "work_of_separation_J_per_m2": 0.29, "shortest_distance_across_A": 3.01, "interface_dipole_eV": 0.24}, "standard_errors": {"electron_barrier_eV": 0.46, "hole_barrier_eV": 0.46, "interface_dipole_eV": 0.18, "shortest_distance_across_A": 0.02}, "definitions": {"electron_barrier_eV": "The substrate's conduction edge less the Fermi level.", "hole_barrier_eV": "The Fermi level less the substrate's valence edge.", "work_of_separation_J_per_m2": "The energy to part the interface into two relaxed slabs, with the film still strained.", "shortest_distance_across_A": "The shortest distance between an atom of the substrate and one of the film.", "interface_dipole_eV": "How far joining raises the film's levels against the substrate's, from where a common vacuum level puts them.", "standard_errors": "Rough allowances for tied endings, a field in a slab, charge in r²SCAN's bands or a semimetal's gap on the k-mesh. They aren't statistical, and leave out the method's own error."}, "search": ["the learned potential PET-MAD, with D3's dispersion, relaxed 32 placings of 2 pairs of endings, and has a work of separation of 0.32 J/m² for this one", "La₂Hf₂O₇ ends, before relaxing and in one cell of its face, in O₂, LaHf at 0.3 Å, O₂ at 0.7 Å, La₂Hf₂O₆ at 2.2 Å (the cut goes through a plane of O₄, and leaves it partly filled, with O₂)", "Bi₄Se₃ ends, before relaxing and in one cell of its face, in Bi, Bi at 1.7 Å"], "other_endings": ["in the same DFT with Bi₄Se₃ ending in Se, Bi at 1.5 Å, which ranks 0.01 J/m² behind: electron barrier 4.43 eV, hole barrier 1.48 eV, dipole +0.04 eV and work of separation 0.28 J/m², with a bare work function of 5.22 eV for Bi₄Se₃ and Se–Hf nearest across (its joined cell's furthest atom, of O, moved 0.50 Å)", "another pair of endings ties with the first, in this ranking or in the potential's alone, so its values could have come first"], "bonding": "shortest distance across 3.01 Å (Bi–O, the film's atom first); contacts within 1.17 times their covalent radii and 0.7 Å of both atoms' shortest: Bi–Hf 1.2 per nm² at 3.19–3.40 Å, Bi–La 1.2 per nm² at 3.36–3.46 Å", "structure": {"cell_A": [[7.592, 0.0, 0.0], [0.0, 21.473, 0.0], [0.0, 0.0, 46.08]], "symbols": "O O La Hf O O La La Hf Hf O O O O O O O O O O La La Hf Hf O O O O La La Hf Hf O O O O O O O O O O La La Hf Hf O O O O La La Hf Hf O O O O O O O O O O La La Hf Hf O O O O La La Hf Hf O O O O O O O O O O La La Hf Hf O O O O La La Hf Hf O O O O O O O O La Hf O O O O La Hf O O La La Hf Hf O O O O O O O O O O La La Hf Hf O O O O La La Hf Hf O O O O O O O O O O La La Hf Hf O O O O La La Hf Hf O O O O O O O O O O La La Hf Hf O O O O La La Hf Hf O O O O O O O O O O La La Hf Hf O O O O La La Hf Hf O O O O O O O O La Hf O O Se Bi Se Bi Se Bi Bi Se Bi Se Bi Se Bi Bi Se Bi Se Bi Se Bi Bi Se Bi Se Bi Se Bi Bi Se Bi Se Bi Se Bi Bi Se Bi Se Bi Se Bi Bi Se Bi Se Bi Se Bi Bi Se Bi Se Bi Se Bi Bi Se Bi Se Bi Se Bi Bi Se Bi Se Bi Se Bi Bi", "substrate_atoms": 220, "positions_from_the_learned_potential_A": [[5.9, 8.11, 6.7], [1.69, 8.11, 6.69], [3.79, 9.57, 6.9], [7.59, 9.23, 7.04], [1.48, 0.01, 7.25], [6.12, 0.01, 7.25], [1.92, 6.7, 8.67], [5.67, 6.7, 8.66], [1.8, 1.2, 8.86], [5.79, 1.2, 8.85], [3.79, 8.3, 8.72], [0.0, 5.51, 8.8], [0.0, 2.12, 8.78], [3.8, 0.72, 8.53], [0.0, 8.55, 8.85], [3.8, 5.18, 8.77], [1.58, 10.7, 10.36], [2.26, 2.7, 10.22], [5.34, 2.7, 10.22], [6.01, 10.7, 10.36], [7.59, 4.04, 10.52], [3.8, 9.26, 10.76], [7.59, 9.32, 10.75], [3.79, 4.1, 10.55], [6.01, 8.07, 11.03], [5.35, 5.36, 11.04], [2.24, 5.36, 11.04], [1.58, 8.07, 11.03], [5.69, 1.34, 12.57], [1.9, 1.34, 12.57], [5.69, 6.71, 12.57], [1.9, 6.71, 12.57], [7.59, 2.68, 12.57], [3.8, 10.74, 12.57], [3.8, 7.57, 12.57], [0.0, 5.85, 12.57], [3.8, 3.16, 12.57], [0.0, 10.26, 12.57], [5.35, 5.37, 14.12], [6.03, 8.05, 14.12], [1.56, 8.05, 14.12], [2.24, 5.37, 14.12], [3.8, 9.39, 14.46], [0.0, 4.03, 14.46], [3.8, 4.03, 14.46], [0.0, 9.39, 14.46], [2.24, 2.68, 14.8], [1.56, 10.74, 14.8], [6.03, 10.74, 14.8], [5.35, 2.68, 14.8], [1.9, 6.71, 16.36], [5.69, 6.71, 16.36], [1.9, 1.34, 16.36], [5.69, 1.34, 16.36], [3.8, 8.05, 16.36], [0.0, 5.37, 16.36], [0.0, 2.2, 16.36], [3.8, 0.48, 16.36], [0.0, 8.53, 16.36], [3.8, 4.89, 16.36], [1.56, 0.0, 17.92], [2.24, 2.68, 17.92], [5.35, 2.68, 17.92], [6.03, 0.0, 17.92], [0.0, 4.03, 18.26], [3.8, 9.39, 18.26], [0.0, 9.39, 18.26], [3.8, 4.03, 18.26], [6.03, 8.05, 18.6], [5.35, 5.37, 18.6], [2.24, 5.37, 18.6], [1.56, 8.05, 18.6], [5.67, 1.44, 20.16], [1.93, 1.45, 20.17], [5.71, 6.66, 20.15], [1.88, 6.65, 20.16], [0.0, 2.73, 20.21], [3.8, 0.04, 20.13], [3.79, 7.56, 20.14], [7.59, 5.86, 20.11], [3.8, 3.18, 20.19], [0.01, 10.28, 20.15], [5.37, 5.35, 21.69], [6.02, 8.06, 21.69], [1.55, 8.07, 21.66], [2.23, 5.34, 21.68], [3.77, 9.22, 21.91], [0.0, 4.04, 22.29], [3.8, 4.12, 22.24], [7.59, 9.34, 21.97], [2.26, 2.72, 22.52], [1.62, 21.44, 22.36], [5.99, 21.44, 22.37], [5.34, 2.72, 22.53], [1.92, 6.72, 24.17], [5.67, 6.77, 24.06], [1.82, 1.19, 23.87], [5.79, 1.2, 23.88], [3.77, 8.33, 24.0], [7.58, 5.52, 23.98], [0.01, 2.13, 23.97], [3.8, 0.81, 24.26], [0.01, 8.58, 23.88], [3.81, 5.21, 23.98], [1.44, 21.45, 25.42], [6.11, 21.45, 25.46], [3.93, 9.72, 25.82], [0.02, 9.25, 25.73], [5.87, 8.15, 26.01], [1.55, 7.99, 26.08], [5.9, 18.84, 6.7], [1.69, 18.85, 6.69], [3.79, 20.31, 6.9], [7.59, 19.97, 7.04], [1.48, 10.75, 7.25], [6.12, 10.75, 7.25], [1.92, 17.43, 8.67], [5.67, 17.43, 8.66], [1.8, 11.94, 8.86], [5.79, 11.94, 8.85], [3.79, 19.04, 8.72], [0.0, 16.24, 8.8], [0.0, 12.86, 8.78], [3.8, 11.46, 8.53], [0.0, 19.28, 8.85], [3.8, 15.92, 8.77], [1.58, 21.44, 10.36], [2.26, 13.44, 10.22], [5.34, 13.44, 10.22], [6.01, 21.44, 10.36], [7.59, 14.78, 10.52], [3.8, 19.99, 10.76], [7.59, 20.06, 10.75], [3.79, 14.83, 10.55], [6.01, 18.81, 11.03], [5.35, 16.1, 11.04], [2.24, 16.1, 11.04], [1.58, 18.81, 11.03], [5.69, 12.08, 12.57], [1.9, 12.08, 12.57], [5.69, 17.45, 12.57], [1.9, 17.45, 12.57], [7.59, 13.42, 12.57], [3.8, 21.47, 12.57], [3.8, 18.31, 12.57], [0.0, 16.59, 12.57], [3.8, 13.9, 12.57], [0.0, 20.99, 12.57], [5.35, 16.1, 14.12], [6.03, 18.79, 14.12], [1.56, 18.79, 14.12], [2.24, 16.1, 14.12], [3.8, 20.13, 14.46], [0.0, 14.76, 14.46], [3.8, 14.76, 14.46], [0.0, 20.13, 14.46], [2.24, 13.42, 14.8], [1.56, 21.47, 14.8], [6.03, 21.47, 14.8], [5.35, 13.42, 14.8], [1.9, 17.45, 16.36], [5.69, 17.45, 16.36], [1.9, 12.08, 16.36], [5.69, 12.08, 16.36], [3.8, 18.79, 16.36], [0.0, 16.1, 16.36], [0.0, 12.94, 16.36], [3.8, 11.22, 16.36], [0.0, 19.27, 16.36], [3.8, 15.62, 16.36], [1.56, 10.74, 17.92], [2.24, 13.42, 17.92], [5.35, 13.42, 17.92], [6.03, 10.74, 17.92], [0.0, 14.76, 18.26], [3.8, 20.13, 18.26], [0.0, 20.13, 18.26], [3.8, 14.76, 18.26], [6.03, 18.79, 18.6], [5.35, 16.1, 18.6], [2.24, 16.1, 18.6], [1.56, 18.79, 18.6], [5.65, 12.18, 20.15], [1.92, 12.16, 20.15], [5.71, 17.4, 20.15], [1.89, 17.4, 20.15], [7.59, 13.45, 20.19], [3.79, 10.75, 20.14], [3.8, 18.3, 20.13], [0.0, 16.59, 20.11], [3.79, 13.91, 20.18], [7.59, 21.02, 20.15], [5.35, 16.1, 21.68], [6.03, 18.8, 21.65], [1.57, 18.8, 21.66], [2.24, 16.09, 21.68], [3.81, 19.97, 21.91], [0.02, 14.78, 22.24], [3.79, 14.84, 22.21], [0.01, 20.07, 21.96], [2.24, 13.44, 22.47], [1.62, 10.7, 22.37], [5.97, 10.71, 22.34], [5.37, 13.47, 22.45], [1.92, 17.46, 24.06], [5.67, 17.42, 24.06], [1.82, 11.95, 23.87], [5.79, 11.98, 23.82], [3.8, 18.99, 23.92], [0.01, 16.22, 23.96], [0.01, 12.89, 23.95], [3.81, 11.7, 24.27], [0.0, 19.27, 23.86], [3.79, 15.89, 23.96], [1.52, 10.7, 25.42], [6.1, 10.75, 25.38], [3.87, 20.27, 25.82], [0.01, 19.96, 25.71], [5.85, 18.8, 25.95], [1.7, 18.81, 26.0], [7.22, 6.58, 39.39], [5.94, 8.73, 37.96], [4.65, 10.88, 36.1], [7.16, 10.88, 34.31], [5.85, 8.73, 32.85], [4.54, 10.96, 30.3], [7.07, 6.56, 28.43], [7.22, 10.88, 39.39], [5.94, 13.03, 37.96], [4.65, 15.18, 36.1], [7.16, 15.17, 34.31], [5.9, 13.04, 32.85], [4.65, 15.15, 29.9], [7.07, 10.77, 28.67], [3.42, 8.73, 39.39], [2.14, 10.88, 37.96], [0.86, 13.03, 36.1], [3.36, 13.03, 34.31], [2.07, 10.89, 32.83], [0.8, 13.12, 29.97], [3.21, 8.65, 28.9], [7.22, 15.17, 39.39], [5.94, 17.32, 37.96], [4.65, 19.47, 36.1], [7.16, 19.47, 34.31], [5.89, 17.31, 32.84], [4.45, 19.34, 30.17], [7.11, 15.2, 28.13], [3.42, 13.03, 39.39], [2.14, 15.18, 37.96], [0.86, 17.32, 36.1], [3.36, 17.32, 34.31], [2.11, 15.17, 32.84], [0.83, 17.17, 30.04], [3.33, 12.93, 28.31], [7.22, 19.47, 39.39], [5.94, 0.14, 37.96], [4.65, 2.29, 36.1], [7.16, 2.29, 34.31], [5.85, 0.14, 32.84], [4.65, 2.47, 30.2], [7.1, 19.56, 28.79], [3.42, 17.32, 39.39], [2.14, 19.47, 37.96], [0.86, 0.14, 36.1], [3.36, 0.14, 34.31], [2.07, 19.46, 32.84], [0.69, 0.27, 30.46], [3.26, 17.29, 28.25], [7.22, 2.29, 39.39], [5.94, 4.44, 37.96], [4.65, 6.59, 36.1], [7.16, 6.59, 34.31], [5.91, 4.44, 32.86], [4.65, 6.41, 30.25], [7.11, 2.24, 28.45], [3.42, 0.14, 39.39], [2.14, 2.29, 37.96], [0.86, 4.44, 36.1], [3.36, 4.44, 34.31], [2.11, 2.32, 32.86], [0.83, 4.43, 30.1], [3.19, 0.27, 28.81], [3.42, 4.44, 39.39], [2.14, 6.59, 37.96], [0.86, 8.73, 36.1], [3.36, 8.73, 34.31], [2.09, 6.57, 32.85], [0.63, 8.59, 30.39], [3.3, 4.47, 28.34]], "relaxed_positions_A": [[5.9, 8.11, 6.7], [1.69, 8.11, 6.69], [3.79, 9.57, 6.9], [7.59, 9.23, 7.04], [1.48, 0.01, 7.25], [6.12, 0.01, 7.25], [1.92, 6.7, 8.67], [5.67, 6.7, 8.66], [1.8, 1.2, 8.86], [5.79, 1.2, 8.85], [3.79, 8.3, 8.72], [0.0, 5.51, 8.8], [0.0, 2.12, 8.78], [3.8, 0.72, 8.53], [0.0, 8.55, 8.85], [3.8, 5.18, 8.77], [1.58, 10.7, 10.36], [2.26, 2.7, 10.22], [5.34, 2.7, 10.22], [6.01, 10.7, 10.36], [7.59, 4.04, 10.52], [3.8, 9.26, 10.76], [7.59, 9.32, 10.75], [3.79, 4.1, 10.55], [6.01, 8.07, 11.03], [5.35, 5.36, 11.04], [2.24, 5.36, 11.04], [1.58, 8.07, 11.03], [5.69, 1.34, 12.57], [1.9, 1.34, 12.57], [5.69, 6.71, 12.57], [1.9, 6.71, 12.57], [7.59, 2.68, 12.57], [3.8, 10.74, 12.57], [3.8, 7.57, 12.57], [0.0, 5.85, 12.57], [3.8, 3.16, 12.57], [0.0, 10.26, 12.57], [5.35, 5.37, 14.12], [6.03, 8.05, 14.12], [1.56, 8.05, 14.12], [2.24, 5.37, 14.12], [3.8, 9.39, 14.46], [0.0, 4.03, 14.46], [3.8, 4.03, 14.46], [0.0, 9.39, 14.46], [2.24, 2.68, 14.8], [1.56, 10.74, 14.8], [6.03, 10.74, 14.8], [5.35, 2.68, 14.8], [1.9, 6.71, 16.36], [5.69, 6.71, 16.36], [1.9, 1.34, 16.36], [5.69, 1.34, 16.36], [3.8, 8.05, 16.36], [0.0, 5.37, 16.36], [0.0, 2.2, 16.36], [3.8, 0.48, 16.36], [0.0, 8.53, 16.36], [3.8, 4.89, 16.36], [1.56, 0.0, 17.92], [2.24, 2.68, 17.92], [5.35, 2.68, 17.92], [6.03, 0.0, 17.92], [0.0, 4.03, 18.26], [3.8, 9.39, 18.26], [0.0, 9.39, 18.26], [3.8, 4.03, 18.26], [6.03, 8.05, 18.6], [5.35, 5.37, 18.6], [2.24, 5.37, 18.6], [1.56, 8.05, 18.6], [5.67, 1.43, 20.15], [1.93, 1.43, 20.15], [5.71, 6.66, 20.15], [1.89, 6.66, 20.15], [0.0, 2.73, 20.22], [3.8, 0.04, 20.15], [3.8, 7.56, 20.16], [7.59, 5.87, 20.12], [3.8, 3.19, 20.2], [0.0, 10.29, 20.16], [5.37, 5.35, 21.71], [6.03, 8.05, 21.69], [1.56, 8.05, 21.69], [2.22, 5.35, 21.7], [3.79, 9.24, 21.92], [0.01, 4.02, 22.28], [3.8, 4.12, 22.24], [7.59, 9.34, 21.96], [2.26, 2.71, 22.53], [1.61, 21.43, 22.37], [6.0, 21.43, 22.37], [5.34, 2.71, 22.53], [1.91, 6.75, 24.08], [5.67, 6.74, 24.03], [1.82, 1.19, 23.87], [5.79, 1.2, 23.87], [3.8, 8.33, 24.01], [7.58, 5.52, 23.99], [0.01, 2.12, 23.96], [3.8, 0.77, 24.23], [-0.01, 8.58, 23.88], [3.8, 5.21, 23.98], [1.46, 21.45, 25.45], [6.12, 21.46, 25.47], [3.9, 9.7, 25.81], [0.03, 9.25, 25.71], [5.92, 8.13, 26.09], [1.59, 8.02, 26.07], [5.9, 18.84, 6.7], [1.69, 18.85, 6.69], [3.79, 20.31, 6.9], [7.59, 19.97, 7.04], [1.48, 10.75, 7.25], [6.12, 10.75, 7.25], [1.92, 17.43, 8.67], [5.67, 17.43, 8.66], [1.8, 11.94, 8.86], [5.79, 11.94, 8.85], [3.79, 19.04, 8.72], [0.0, 16.24, 8.8], [0.0, 12.86, 8.78], [3.8, 11.46, 8.53], [0.0, 19.28, 8.85], [3.8, 15.92, 8.77], [1.58, 21.44, 10.36], [2.26, 13.44, 10.22], [5.34, 13.44, 10.22], [6.01, 21.44, 10.36], [7.59, 14.78, 10.52], [3.8, 19.99, 10.76], [7.59, 20.06, 10.75], [3.79, 14.83, 10.55], [6.01, 18.81, 11.03], [5.35, 16.1, 11.04], [2.24, 16.1, 11.04], [1.58, 18.81, 11.03], [5.69, 12.08, 12.57], [1.9, 12.08, 12.57], [5.69, 17.45, 12.57], [1.9, 17.45, 12.57], [7.59, 13.42, 12.57], [3.8, 21.47, 12.57], [3.8, 18.31, 12.57], [0.0, 16.59, 12.57], [3.8, 13.9, 12.57], [0.0, 20.99, 12.57], [5.35, 16.1, 14.12], [6.03, 18.79, 14.12], [1.56, 18.79, 14.12], [2.24, 16.1, 14.12], [3.8, 20.13, 14.46], [0.0, 14.76, 14.46], [3.8, 14.76, 14.46], [0.0, 20.13, 14.46], [2.24, 13.42, 14.8], [1.56, 21.47, 14.8], [6.03, 21.47, 14.8], [5.35, 13.42, 14.8], [1.9, 17.45, 16.36], [5.69, 17.45, 16.36], [1.9, 12.08, 16.36], [5.69, 12.08, 16.36], [3.8, 18.79, 16.36], [0.0, 16.1, 16.36], [0.0, 12.94, 16.36], [3.8, 11.22, 16.36], [0.0, 19.27, 16.36], [3.8, 15.62, 16.36], [1.56, 10.74, 17.92], [2.24, 13.42, 17.92], [5.35, 13.42, 17.92], [6.03, 10.74, 17.92], [0.0, 14.76, 18.26], [3.8, 20.13, 18.26], [0.0, 20.13, 18.26], [3.8, 14.76, 18.26], [6.03, 18.79, 18.6], [5.35, 16.1, 18.6], [2.24, 16.1, 18.6], [1.56, 18.79, 18.6], [5.67, 12.17, 20.14], [1.93, 12.17, 20.15], [5.7, 17.4, 20.15], [1.89, 17.4, 20.15], [7.59, 13.46, 20.2], [3.8, 10.76, 20.15], [3.8, 18.3, 20.15], [0.0, 16.6, 20.12], [3.79, 13.92, 20.19], [7.59, 21.03, 20.15], [5.36, 16.09, 21.69], [6.04, 18.79, 21.68], [1.56, 18.79, 21.68], [2.23, 16.09, 21.69], [3.8, 19.99, 21.92], [0.01, 14.77, 22.24], [3.8, 14.84, 22.22], [0.01, 20.07, 21.95], [2.25, 13.44, 22.48], [1.61, 10.7, 22.38], [5.98, 10.7, 22.36], [5.36, 13.46, 22.47], [1.92, 17.45, 24.03], [5.68, 17.45, 24.03], [1.82, 11.96, 23.87], [5.79, 11.98, 23.84], [3.79, 18.99, 23.96], [0.0, 16.22, 23.97], [0.01, 12.88, 23.96], [3.81, 11.64, 24.26], [0.02, 19.28, 23.87], [3.79, 15.89, 23.98], [1.51, 10.72, 25.45], [6.1, 10.75, 25.42], [3.86, 20.3, 25.81], [0.02, 19.97, 25.69], [5.87, 18.82, 25.98], [1.69, 18.81, 26.04], [7.16, 6.58, 39.34], [5.88, 8.73, 37.92], [4.6, 10.88, 36.06], [7.1, 10.88, 34.27], [5.8, 8.74, 32.79], [4.53, 10.93, 30.34], [7.04, 6.63, 28.45], [7.16, 10.88, 39.34], [5.88, 13.03, 37.92], [4.6, 15.17, 36.06], [7.1, 15.17, 34.27], [5.83, 13.04, 32.77], [4.58, 15.19, 30.08], [7.06, 10.85, 28.66], [3.36, 8.73, 39.34], [2.09, 10.88, 37.92], [0.8, 13.03, 36.06], [3.31, 13.03, 34.27], [2.02, 10.89, 32.78], [0.78, 13.09, 30.17], [3.19, 8.62, 28.91], [7.16, 15.17, 39.34], [5.88, 17.32, 37.92], [4.6, 19.47, 36.06], [7.1, 19.47, 34.27], [5.83, 17.31, 32.78], [4.46, 19.39, 30.29], [7.09, 15.18, 28.38], [3.36, 13.03, 39.34], [2.09, 15.17, 37.92], [0.8, 17.32, 36.06], [3.31, 17.32, 34.27], [2.04, 15.17, 32.78], [0.8, 17.22, 30.2], [3.29, 12.98, 28.46], [7.16, 19.47, 39.34], [5.88, 0.14, 37.92], [4.6, 2.29, 36.06], [7.1, 2.29, 34.27], [5.8, 0.14, 32.79], [4.62, 2.4, 30.37], [7.08, 19.52, 28.81], [3.36, 17.32, 39.34], [2.09, 19.47, 37.92], [0.8, 0.14, 36.06], [3.31, 0.14, 34.27], [2.02, 19.46, 32.79], [0.67, 0.23, 30.52], [3.23, 17.35, 28.38], [7.16, 2.29, 39.34], [5.88, 4.44, 37.92], [4.6, 6.59, 36.06], [7.1, 6.58, 34.27], [5.84, 4.44, 32.8], [4.65, 6.46, 30.34], [7.08, 2.24, 28.58], [3.36, 0.14, 39.34], [2.09, 2.29, 37.92], [0.8, 4.44, 36.06], [3.31, 4.44, 34.27], [2.04, 2.32, 32.79], [0.75, 4.46, 30.2], [3.17, 0.27, 28.88], [3.36, 4.44, 39.34], [2.09, 6.59, 37.92], [0.8, 8.73, 36.06], [3.31, 8.73, 34.27], [2.03, 6.57, 32.79], [0.61, 8.65, 30.41], [3.29, 4.43, 28.56]], "largest_force_eV_per_A": 0.04}, "notes_on_the_results": {"warnings": ["La₂Hf₂O₇'s bare levels, and so the dipole, are those of its partly filled plane, and may be far from a real surface's. So may the line-up, where the crystals hardly bond.", "Bi₄Se₃ has few states at its Fermi level, which its faces, strain or doping can therefore move, and it's calculated without spin–orbit coupling. On this k-mesh its slab shows a gap of 0.30 eV, within which that level is unsure, and the standard errors allow half of it."]}, "run_times": ["structure search with the learned potential PET-MAD and D3 (290 atoms): 763 s on 16 vCPUs (AMD EPYC).", "r²SCAN+rVV10 potentials and edges of a bulk crystal in our DFT code (22 atoms): 9 s on 16 vCPUs (AMD EPYC).", "HSE06 band edges of a bulk crystal in our DFT code (22 atoms): 20 s on 60 vCPUs (AMD EPYC).", "r²SCAN+rVV10 relaxation of a slab in our DFT code, 6 runs (70 to 290 atoms): 42 to 4,427 s each on 16 vCPUs (Intel Xeon).", "r²SCAN+rVV10 single point of a slab in our DFT code, 2 runs (290 atoms): 687 to 768 s each on 60 vCPUs (Intel Xeon).", "r²SCAN+rVV10 single point of a slab in our DFT code, 3 runs (70 to 220 atoms): 48 to 695 s each on 16 vCPUs (Intel Xeon).", "r²SCAN+rVV10 relaxation of a slab in our DFT code, with no result as it stopped with an error: 2,939 s on 16 vCPUs (AMD EPYC)."]}